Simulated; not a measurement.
{"series": "Adsorption of the compounds MCp2 on bare GaN(10-10)", "what_changes": "the central atom M", "about": "These values are gathered from the members' own records, and the series may have further members that aren't given here. A pair of members is compared in the methods that have both. The methods disagree on it if two put it in opposite orders, each by more than any stated margin, and it's otherwise too close to tell if one is within that margin. Signs are counted likewise. A percentage is null where the mean size is within the margin. Agreement between methods doesn't show that they're right.", "quantities": [{"quantity": "adsorption energy, in eV", "methods_and_checks": ["Plane-wave PAW DFT, with one adsorbate in a periodic slab's cell. A learned potential proposed the poses, r²SCAN+rVV10 relaxed the best, and the other functionals took its lowest structure, which they relaxed again on metals and left as it was elsewhere, so another form may be lower in them. Each value is for the lowest structure found in which the adsorbate stays whole, counted from the clean slab and the free adsorbate, and is negative for binding. A member that reacted in every start, or in effect in its lowest structure, is missing. Reactions weren't searched for and no barrier was calculated, so a member with no remark on a lower product may be only metastable too. Members can also differ in their cell, as each one's coverage shows, and unlike surfaces in their slab's thickness and in how fully they're ended."], "members": [{"member": "MgCp2", "note": "1.0 per nm²; Mg bonded to the surface's N at 2.09 Å, with 6 Mg–C bonds much stretched; its class is unchecked against measurements; its own record has a doubt", "r²SCAN+rVV10": -3.05, "rev-vdW-DF2": -2.74, "RPBE-D3": -2.89, "HSE06-D3": -3.34, "ωB97M-V": -3.15}, {"member": "CoCp2", "note": "1.0 per nm²; Co bonded to the surface's Ga at 2.38 Å, with 4 Co–C bonds much stretched; its class is unchecked against measurements; its own record has a doubt", "r²SCAN+rVV10": -1.55, "rev-vdW-DF2": -1.3, "RPBE-D3": -1.39, "HSE06-D3": -1.78, "ωB97M-V": -1.52}, {"member": "RuCp2", "note": "1.0 per nm²; Ru bonded to the surface's Ga at 2.53 Å, with 1 Ru–C bond much stretched; its class is unchecked against measurements; its own record has a doubt", "r²SCAN+rVV10": -1.7, "rev-vdW-DF2": -1.6, "RPBE-D3": -1.6, "HSE06-D3": -1.87, "ωB97M-V": -1.63}], "agreement": {"margin": 0.05, "all methods": {"on_each_member's_sign": {"agree": 3, "disagree": 0}, "on_each_pair's_order": {"agree": 3, "disagree": 0}}, "rev-vdW-DF2 against r²SCAN+rVV10": {"on_each_member's_sign": {"agree": 3, "disagree": 0}, "on_each_pair's_order": {"agree": 3, "disagree": 0}, "mean_difference": 0.22, "mean_absolute_difference_as_percent_of_the_mean_size": 10.5, "mean_absolute_difference_in_changes_between_members_as_percent_of_their_mean_size": 14.0}, "RPBE-D3 against r²SCAN+rVV10": {"on_each_member's_sign": {"agree": 3, "disagree": 0}, "on_each_pair's_order": {"agree": 3, "disagree": 0}, "mean_difference": 0.14, "mean_absolute_difference_as_percent_of_the_mean_size": 6.7, "mean_absolute_difference_in_changes_between_members_as_percent_of_their_mean_size": 4.0}, "HSE06-D3 against r²SCAN+rVV10": {"on_each_member's_sign": {"agree": 3, "disagree": 0}, "on_each_pair's_order": {"agree": 3, "disagree": 0}, "mean_difference": -0.23, "mean_absolute_difference_as_percent_of_the_mean_size": 11.0, "mean_absolute_difference_in_changes_between_members_as_percent_of_their_mean_size": 8.0}, "ωB97M-V against r²SCAN+rVV10": {"on_each_member's_sign": {"agree": 3, "disagree": 0}, "on_each_pair's_order": {"agree": 3, "disagree": 0}, "mean_difference": 0.0, "mean_absolute_difference_as_percent_of_the_mean_size": 3.2, "mean_absolute_difference_in_changes_between_members_as_percent_of_their_mean_size": 11.3}}}]}